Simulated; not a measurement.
{"series": "Wet etching by two HF, with 3 further water molecules: Si–SiH₃, with H or SiH₃ on the centre", "what_changes": "the number of SiH₃ groups on the centre", "about": "These values are gathered from the members' own records, and the series may have further members that aren't given here. A pair of members is compared in the methods that have both. The methods disagree on it if two put it in opposite orders, each by more than any stated margin, and it's otherwise too close to tell if one is within that margin. Signs are counted likewise. A percentage is null where the mean size is within the margin. Agreement between methods doesn't show that they're right.", "quantities": [{"quantity": "the free-energy barrier at 25 °C, in kJ/mol, as the largest rise from the separate reactants, their complex or an intermediate", "methods_and_checks": ["Each cluster is a free molecule, whose name gives the bond that breaks after a dash, or as atoms 1 and 2 of its SMILES, and one step's rate isn't a film's etch rate. The functionals' values are def2-TZVPD single points by PySCF 2.15.1, in SMD water unless another continuum is named, on B3LYP-D4's structures, which a learned potential proposed, and with B3LYP-D4's vibrations. Any CCSD(T) is Psi4 1.11's DLPNO, with MP2's correction to the basis limit and ωB97M-V's solvation. The separate reactants are the cluster alone, and the etchant with its waters, each at 1 mol/L but for water, which is pure. Every method's barrier is along the path whose top is the lowest found by ωB97M-V, though it may start from a minimum beside that path, and every method's highest free energy is on that same path, which needn't be the lowest by the other methods. These calculations missed their check against measurements. ωB97M-V's barriers are 13 kJ/mol (17%) off on average for molecules in water, and order 49 of 53 clearly different pairs rightly, but its differences are about as far off as the measured ones are large. Against films' etch rates it's 27 kJ/mol (30%) off for Si, Ge and their compounds, and 44 (54%) too low for metals' oxides. It orders only 24 of 35 clear pairs of films rightly, and wrongly makes nitride faster than silica in dilute HF, and Ge slower than Si in H₂O₂.", "The etchant's parts start together, and the cost of bringing them together from a dilute bath is left out."], "members": [{"member": "SiH₃–SiH₃", "note": "Direct. Its zero leaves out the coming together of HF and HF from a dilute bath, whose free energy is +4 kJ/mol by ωB97M-V at 1 mol/L, from three waters round each.", "ωB97M-V": 118.2, "PBE0-D3(BJ)": 119.7, "r²SCAN-D4": 115.0, "LC-ωPBE-D3(BJ)": 132.3, "CCSD(T)": 130.4, "ωB97M-V in C-PCM": 129.9}, {"member": "SiH₂(SiH₃)–SiH₃", "note": "Direct. Its zero leaves out the coming together of HF and HF from a dilute bath, whose free energy is +4 kJ/mol by ωB97M-V at 1 mol/L, from three waters round each.", "ωB97M-V": 121.7, "PBE0-D3(BJ)": 126.0, "r²SCAN-D4": 119.5, "LC-ωPBE-D3(BJ)": 135.2, "CCSD(T)": 136.9, "ωB97M-V in C-PCM": 133.9}, {"member": "SiH(SiH₃)₂–SiH₃", "note": "Associative. Its zero leaves out the coming together of HF and HF from a dilute bath, whose free energy is +4 kJ/mol by ωB97M-V at 1 mol/L, from three waters round each.", "ωB97M-V": 133.0, "PBE0-D3(BJ)": 139.8, "r²SCAN-D4": 133.3, "LC-ωPBE-D3(BJ)": 148.6, "CCSD(T)": 148.9, "ωB97M-V in C-PCM": 147.7}], "agreement": {"margin": 4.0, "all methods": {"on_each_member's_sign": {"agree": 3, "disagree": 0}, "on_each_pair's_order": {"agree": 2, "disagree": 0, "too_close_to_tell": 1}}, "PBE0-D3(BJ) against ωB97M-V": {"on_each_member's_sign": {"agree": 3, "disagree": 0}, "on_each_pair's_order": {"agree": 2, "disagree": 0, "too_close_to_tell": 1}, "mean_difference": 4.2, "mean_absolute_difference_as_percent_of_the_mean_size": 3.4, "mean_absolute_difference_in_changes_between_members_as_percent_of_their_mean_size": 35.8}, "r²SCAN-D4 against ωB97M-V": {"on_each_member's_sign": {"agree": 3, "disagree": 0}, "on_each_pair's_order": {"agree": 2, "disagree": 0, "too_close_to_tell": 1}, "mean_difference": -1.7, "mean_absolute_difference_as_percent_of_the_mean_size": 1.5, "mean_absolute_difference_in_changes_between_members_as_percent_of_their_mean_size": 23.6}, "LC-ωPBE-D3(BJ) against ωB97M-V": {"on_each_member's_sign": {"agree": 3, "disagree": 0}, "on_each_pair's_order": {"agree": 2, "disagree": 0, "too_close_to_tell": 1}, "mean_difference": 14.4, "mean_absolute_difference_as_percent_of_the_mean_size": 11.6, "mean_absolute_difference_in_changes_between_members_as_percent_of_their_mean_size": 14.2}, "CCSD(T) against ωB97M-V": {"on_each_member's_sign": {"agree": 3, "disagree": 0}, "on_each_pair's_order": {"agree": 2, "disagree": 0, "too_close_to_tell": 1}, "mean_difference": 14.4, "mean_absolute_difference_as_percent_of_the_mean_size": 11.6, "mean_absolute_difference_in_changes_between_members_as_percent_of_their_mean_size": 25.0}, "ωB97M-V in C-PCM against ωB97M-V": {"on_each_member's_sign": {"agree": 3, "disagree": 0}, "on_each_pair's_order": {"agree": 2, "disagree": 0, "too_close_to_tell": 1}, "mean_difference": 12.9, "mean_absolute_difference_as_percent_of_the_mean_size": 10.4, "mean_absolute_difference_in_changes_between_members_as_percent_of_their_mean_size": 20.3}}}, {"quantity": "the path's highest free energy above the separate reactants at 25 °C, in kJ/mol", "methods_and_checks": ["Each cluster is a free molecule, whose name gives the bond that breaks after a dash, or as atoms 1 and 2 of its SMILES, and one step's rate isn't a film's etch rate. The functionals' values are def2-TZVPD single points by PySCF 2.15.1, in SMD water unless another continuum is named, on B3LYP-D4's structures, which a learned potential proposed, and with B3LYP-D4's vibrations. Any CCSD(T) is Psi4 1.11's DLPNO, with MP2's correction to the basis limit and ωB97M-V's solvation. The separate reactants are the cluster alone, and the etchant with its waters, each at 1 mol/L but for water, which is pure. Every method's barrier is along the path whose top is the lowest found by ωB97M-V, though it may start from a minimum beside that path, and every method's highest free energy is on that same path, which needn't be the lowest by the other methods. These calculations missed their check against measurements. ωB97M-V's barriers are 13 kJ/mol (17%) off on average for molecules in water, and order 49 of 53 clearly different pairs rightly, but its differences are about as far off as the measured ones are large. Against films' etch rates it's 27 kJ/mol (30%) off for Si, Ge and their compounds, and 44 (54%) too low for metals' oxides. It orders only 24 of 35 clear pairs of films rightly, and wrongly makes nitride faster than silica in dilute HF, and Ge slower than Si in H₂O₂.", "The etchant's parts start together, and the cost of bringing them together from a dilute bath is left out."], "members": [{"member": "SiH₃–SiH₃", "ωB97M-V": 118.2, "PBE0-D3(BJ)": 119.7, "r²SCAN-D4": 115.0, "LC-ωPBE-D3(BJ)": 132.3, "CCSD(T)": 130.4, "ωB97M-V in C-PCM": 129.9}, {"member": "SiH₂(SiH₃)–SiH₃", "ωB97M-V": 121.7, "PBE0-D3(BJ)": 126.0, "r²SCAN-D4": 119.5, "LC-ωPBE-D3(BJ)": 135.2, "CCSD(T)": 136.9, "ωB97M-V in C-PCM": 133.9}, {"member": "SiH(SiH₃)₂–SiH₃", "ωB97M-V": 133.0, "PBE0-D3(BJ)": 139.8, "r²SCAN-D4": 133.3, "LC-ωPBE-D3(BJ)": 148.6, "CCSD(T)": 148.9, "ωB97M-V in C-PCM": 147.7}], "agreement": {"margin": 4.0, "all methods": {"on_each_member's_sign": {"agree": 3, "disagree": 0}, "on_each_pair's_order": {"agree": 2, "disagree": 0, "too_close_to_tell": 1}}, "PBE0-D3(BJ) against ωB97M-V": {"on_each_member's_sign": {"agree": 3, "disagree": 0}, "on_each_pair's_order": {"agree": 2, "disagree": 0, "too_close_to_tell": 1}, "mean_difference": 4.2, "mean_absolute_difference_as_percent_of_the_mean_size": 3.4, "mean_absolute_difference_in_changes_between_members_as_percent_of_their_mean_size": 35.8}, "r²SCAN-D4 against ωB97M-V": {"on_each_member's_sign": {"agree": 3, "disagree": 0}, "on_each_pair's_order": {"agree": 2, "disagree": 0, "too_close_to_tell": 1}, "mean_difference": -1.7, "mean_absolute_difference_as_percent_of_the_mean_size": 1.5, "mean_absolute_difference_in_changes_between_members_as_percent_of_their_mean_size": 23.6}, "LC-ωPBE-D3(BJ) against ωB97M-V": {"on_each_member's_sign": {"agree": 3, "disagree": 0}, "on_each_pair's_order": {"agree": 2, "disagree": 0, "too_close_to_tell": 1}, "mean_difference": 14.4, "mean_absolute_difference_as_percent_of_the_mean_size": 11.6, "mean_absolute_difference_in_changes_between_members_as_percent_of_their_mean_size": 14.2}, "CCSD(T) against ωB97M-V": {"on_each_member's_sign": {"agree": 3, "disagree": 0}, "on_each_pair's_order": {"agree": 2, "disagree": 0, "too_close_to_tell": 1}, "mean_difference": 14.4, "mean_absolute_difference_as_percent_of_the_mean_size": 11.6, "mean_absolute_difference_in_changes_between_members_as_percent_of_their_mean_size": 25.0}, "ωB97M-V in C-PCM against ωB97M-V": {"on_each_member's_sign": {"agree": 3, "disagree": 0}, "on_each_pair's_order": {"agree": 2, "disagree": 0, "too_close_to_tell": 1}, "mean_difference": 12.9, "mean_absolute_difference_as_percent_of_the_mean_size": 10.4, "mean_absolute_difference_in_changes_between_members_as_percent_of_their_mean_size": 20.3}}}]}